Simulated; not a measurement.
{"formula": "CsAgMnSe2", "space_group": "I-4m2", "property": "effective masses", "method": {"name": "r²SCAN+rVV10 without spin–orbit coupling or phonons, as the bare bands' conductivity masses, averaged over each edge's carriers at 300 K", "program": "The DFT code and BoltzTraP2 26.3.1", "known_error": "We have no test on magnets, whose masses depend strongly on the functional."}, "notes": ["A carrier's mass is the harmonic mean over directions.", "The distance to the next band is the least at one k-point, among the states within 0.1 eV of the edge.", "The moments are held in their order, which a real crystal may have lost at 300 K. Another order, even of nearly the same energy, can halve or double a heavy mass.", "The remaining notes are on the crystal's structure and ground state.", "Without a U, the gap in r²SCAN+rVV10 of a compound with moments on an open d shell can be several times too narrow.", "r²SCAN+rVV10 can choose the wrong magnetic order, or give one to a crystal that really has none."], "structure": {"cell": {"a": 4.29, "c": 14.689}, "sites": [["Cs", "2a", 0, 0, 0], ["Ag", "2c", 0, 0.5, 0.25], ["Mn", "2d", 0, 0.5, 0.75], ["Se", "4e", 0, 0, 0.3549]], "relaxed_in": "r²SCAN+rVV10", "starting_structure": "a guess, made by putting other elements into another crystal's structure, and relaxing or resizing it with learned potentials"}, "values": {"electron_mass_mₑ": 0.29, "electron_density_of_states_mass_mₑ": 0.28, "effective_density_of_conduction_states_at_300_K_per_cm3": 3.7e+18, "distance_to_the_next_conduction_band_of_its_spin_eV": 0.39, "hole_mass_mₑ": 1.5, "hole_masses_by_direction_mₑ": {"in the ab plane": 1.1, "along c": 16}, "hole_density_of_states_mass_mₑ": 5.2, "effective_density_of_valence_states_at_300_K_per_cm3": 2.9e+20, "distance_to_the_next_valence_band_of_its_spin_eV": 0.0}, "ground_state": {"method": "r²SCAN+rVV10", "program": "dft", "energy_above_hull_meV_per_atom": 11, "magnetic_order": "antiferromagnetic"}, "notes_on_the_results": {"notes": ["The magnetic cell is twice as large as the crystal's primitive cell. That folds the bands, so the next band can be the same one, brought from another wavevector."]}, "run_times": {"this_property": ["r²SCAN+rVV10 single point with band energies, 6 runs (10 atoms, 144 k-points, spin-polarised): from 27 s (bands at 42 k-points) to 87 s (bands at 320 k-points) on 16 vCPUs (Intel Xeon), summing to 6.0 min.", "BoltzTraP2, band interpolation and Boltzmann transport (10 atoms, 10 bands, 632 irreducible k-points): 17 s on 4 vCPUs (AMD EPYC).", "Together these used 98 vCPU-minutes."]}}